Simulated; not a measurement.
{"material": "Fd-3m ZrMo₂(111) on P6₃/mmc Zr₂N₂S(0001)", "family": "metals on semiconductors and insulators", "design": {"substrate": "Zr2N2S", "film": "ZrMo2", "fit": 1}, "method": "One abrupt interface between two stoichiometric slabs in vacuum, at 0 K, with the film strained to the substrate. Indices are on the axes of each space group's standard setting. Each crystal was relaxed beforehand in r²SCAN+rVV10 in VASP. The learned potential PET-MAD ranked its faces and endings, and with D3 chose the arrangement, and but for magnetic metals and some other magnets set the film's thinning and inner displacements and each slab's far face, which DFT holds as they are. r²SCAN+rVV10 in our DFT code (PAW, 480 eV, dipole correction) relaxed up to 6 Å on each side of the interface, and the same atoms of each slab alone, for up to three pairs of endings. The values are those of the pair with the highest work of separation less the cost of its two cuts, which is the potential's less what the bare slabs gain in DFT. Band edges are those of the unstrained bulk crystals in HSE06, plus any spin–orbit shift from r²SCAN in VASP, lined up by the atoms' potentials in each slab's middle, and followed to the interface along any field there.", "check_against_measurements": {"summary": "The barriers were compared with published measurements on 249 pairs, whatever face was measured and with a pair's two barriers related by its measured gap, and were 0.45 eV off for electrons and 0.53 for holes (root mean square), with the largest misses on wide gaps. Their differences between two substrates under one metal beat predicting none, though for electrons only narrowly without the gaps of over 5 eV, but those between two metals on one substrate didn't: they were 0.44 eV off against 0.38, though 70% of those measured at 0.2 eV or more had the right sign. The works were compared with those of 62 pairs, mostly from liquid drops on ceramics or glass and then raised by 28% (the median by which the solid metals' calculated surface energies exceed their liquids' measured surface tensions), and were 0.76 J/m² too high on average, most of all on nitrides, SiC and diamond, and their differences were worse than predicting none (1.04 against 0.54 J/m²). The dipole is unchecked. Where two metals' barriers were calculated to differ by 0.65 eV or more, the measured difference was typically a third of that, so a ranking of metals is the calculation's, and may not hold in real contacts. The 25 electron barriers that were calculated at 0.6 eV or less, with 1.5 eV or more for holes, were 0.5 eV too low on average. About a fifth of the library was added after this comparison: most of its magnets, ordered alloys and semimetals, every crystal of over 24 atoms, and those with Pr, Nd or a noble gas. Eleven electron barriers with those metals, seven of them Cr's, were then 0.77 eV off, or 0.43 without Cr on BN, which was 2.2 eV too low. Three more were stopped unfinished.", "properties": {"electron barrier": {"bar": "missed, with an error in a change of substrate of 0.63 eV, against a bar of 0.40 and 1.31 for predicting no change", "least_change_taken_as_resolved": "0.65 eV"}, "hole barrier": {"bar": "missed, with an error in a change of substrate of 0.80 eV, against a bar of 0.40 and 1.71 for predicting no change", "least_change_taken_as_resolved": "0.8 eV"}}, "failed": {"a barrier's change between two metals on one substrate": "an error of 0.44 eV, against a bar of 0.40 and 0.38 for predicting no change", "work of separation": "an error in a change of 1.04 J/m², against a bar of 0.45 and 0.54 for predicting no change"}}, "known_limit": "Against measurements of liquid metals on crystals with a gap, this method's works of separation did worse than predicting no change. They are those of ideal, clean faces, and can be many times the measured ones, above all on diamond, SiC and nitrides.", "warnings": ["Nothing tests how far the two crystals would react in time, or whether this interface could be grown. Other faces, endings or oxygen contents can give very different values."], "caution": "Some of these results are doubtful; see the notes after them.", "substrate": {"formula": "Zr2N2S", "space_group": "P6_3/mmc", "lattice_lengths_A": [3.612, 3.612, 12.842], "face": "(0001)", "cells_in_the_ending": 1, "outer_planes_before_relaxing": "N, Zr at 0.4 Å, S at 2.3 Å", "on_the_relaxed_bare_face": "each element's outermost atom lies at a depth of 0.0 Å for N, 0.5 Å for Zr and 2.4 Å for S", "hse06_gap_eV": 1.43, "r2scan_rvv10_gap_without_spin_orbit_coupling_eV": 0.88, "spin_orbit_coupling_included": true, "bare_ionisation_energy_eV": 5.73, "bare_electron_affinity_eV": 4.3}, "film": {"formula": "ZrMo2", "space_group": "Fd-3m", "lattice_lengths_A": [7.587, 7.587, 7.587], "face": "(111)", "cells_in_the_ending": 1, "outer_planes_before_relaxing": "Mo₃, Zr at 1.6 Å, Mo at 2.2 Å, Zr at 2.7 Å", "on_the_relaxed_bare_face": "each element's outermost atom lies at a depth of 0.0 Å for Mo and 1.4 Å for Zr", "note": "The lattice lengths are the unstrained crystal's, and the bare levels the strained film's.", "bare_work_function_eV": 4.65}, "fit": "3 cells of ZrMo₂(111) on 7 of Zr₂N₂S(0001), with [11-2] along [5-4-10], in 79.1 Å² and 194 atoms; the film is strained by +2.8% and +2.8% in the plane and −2.9% along its normal", "values": {"electron_barrier_eV": -0.14, "hole_barrier_eV": 1.57, "work_of_separation_J_per_m2": 3.03, "shortest_distance_across_A": 1.97, "interface_dipole_eV": 0.49}, "standard_errors": {"electron_barrier_eV": 0.2, "hole_barrier_eV": 0.2, "interface_dipole_eV": 0.2}, "definitions": {"electron_barrier_eV": "The substrate's conduction edge less the Fermi level.", "hole_barrier_eV": "The Fermi level less the substrate's valence edge.", "work_of_separation_J_per_m2": "The energy to part the interface into two relaxed slabs, with the film still strained.", "shortest_distance_across_A": "The shortest distance between an atom of the substrate and one of the film.", "interface_dipole_eV": "How far joining raises the film's levels against the substrate's, from where a common vacuum level puts them.", "standard_errors": "Rough allowances for tied endings, a field in a slab, charge in r²SCAN's bands or a semimetal's gap on the k-mesh. They aren't statistical, and leave out the method's own error."}, "search": ["the learned potential PET-MAD, with D3's dispersion, relaxed 48 placings of 3 pairs of endings, and has a work of separation of 3.41 J/m² for this one", "Zr₂N₂S ends, before relaxing and in one cell of its face, in N, Zr at 0.4 Å, S at 2.3 Å", "ZrMo₂ ends, before relaxing and in one cell of its face, in Mo₃, Zr at 1.6 Å, Mo at 2.2 Å, Zr at 2.7 Å"], "other_endings": ["in the same DFT with ZrMo₂ ending in Zr, Mo at 0.5 Å, Zr at 1.1 Å, Mo₃ at 2.7 Å, which ranks 0.29 J/m² behind: electron barrier −0.23 eV, hole barrier 1.66 eV, dipole −0.62 eV and work of separation 2.81 J/m², with a bare work function of 3.46 eV for ZrMo₂ and Mo–N nearest across (its joined cell's furthest atom, of N, moved 0.84 Å; less sure, for charge in r²SCAN's own bands and a negative barrier)", "in the same DFT with ZrMo₂ ending in Zr, Mo₃ at 1.6 Å, which ranks 0.86 J/m² behind: electron barrier −0.15 eV, hole barrier 1.58 eV, dipole −1.13 eV and work of separation 2.29 J/m², with a bare work function of 3.02 eV for ZrMo₂ and Zr–N nearest across (its joined cell's furthest atom, of Zr, moved 0.76 Å; less sure, for charge in r²SCAN's own bands and a negative barrier)"], "bonding": "shortest distance across 1.97 Å (Mo–N, the film's atom first); contacts within 1.17 times their covalent radii and 0.7 Å of both atoms' shortest: Mo–N 20.2 per nm² at 1.97–2.44 Å, Mo–Zr 5.1 per nm² at 2.64–2.85 Å", "structure": {"cell_A": [[-1.806, 9.384, 0.0], [-7.223, -6.256, 0.0], [0.0, 0.0, 50.4]], "symbols": "N Zr S Zr N N Zr S Zr N N Zr S Zr N N Zr S Zr N N Zr S Zr N N Zr S Zr N N Zr S Zr N N Zr S Zr N N Zr S Zr N N Zr S Zr N N Zr S Zr N N Zr S Zr N N Zr S Zr N N Zr S Zr N N Zr S Zr N N Zr S Zr N N Zr S Zr N N Zr S Zr N N Zr S Zr N N Zr S Zr N N Zr S Zr N N Zr S Zr N N Zr S Zr N N Zr S Zr N N Zr S Zr N N Zr S Zr N N Zr S Zr N N Zr S Zr N Zr Mo Zr Mo Mo Mo Zr Mo Zr Mo Mo Mo Zr Mo Zr Mo Mo Mo Zr Mo Zr Mo Mo Mo Zr Mo Zr Mo Mo Mo Zr Mo Zr Mo Mo Mo Zr Mo Zr Mo Mo Mo Zr Mo Zr Mo Mo Mo Zr Mo Zr Mo Mo Mo", "substrate_atoms": 140, "positions_from_the_learned_potential_A": [[-3.61, -2.08, 6.89], [-5.42, -1.04, 7.42], [-5.42, -3.13, 9.3], [-5.42, -1.04, 11.19], [-3.61, -2.09, 11.63], [-5.42, -1.04, 13.37], [-3.61, -2.09, 13.82], [-5.42, -3.13, 15.71], [-3.61, -2.09, 17.61], [-5.42, -1.04, 18.05], [-3.61, -2.09, 19.79], [-5.42, -1.04, 20.24], [-5.42, -3.13, 22.13], [-5.42, -1.04, 24.03], [-3.61, -2.09, 24.47], [-5.41, -1.04, 26.23], [-3.62, -2.09, 26.65], [-5.34, -3.09, 28.69], [-3.67, -2.03, 30.6], [-5.75, -0.64, 31.24], [-5.42, 1.05, 6.89], [-7.22, 2.09, 7.42], [-7.22, 0.0, 9.3], [-7.23, 2.09, 11.19], [-5.42, 1.04, 11.63], [-7.22, 2.09, 13.37], [-5.42, 1.04, 13.82], [-7.22, -0.0, 15.71], [-5.42, 1.04, 17.61], [-7.22, 2.09, 18.05], [-5.42, 1.04, 19.79], [-7.22, 2.09, 20.24], [-7.22, -0.0, 22.13], [-7.22, 2.09, 24.03], [-5.42, 1.04, 24.47], [-7.22, 2.09, 26.22], [-5.42, 1.04, 26.62], [-7.23, -0.01, 28.51], [-5.61, 1.26, 30.27], [-7.59, 2.06, 31.26], [-1.8, 1.05, 6.89], [-3.61, 2.09, 7.42], [-3.61, 0.0, 9.3], [-3.61, 2.09, 11.19], [-1.81, 1.04, 11.63], [-3.61, 2.09, 13.37], [-1.81, 1.04, 13.82], [-3.61, -0.0, 15.71], [-1.81, 1.04, 17.61], [-3.61, 2.09, 18.05], [-1.81, 1.04, 19.79], [-3.61, 2.09, 20.24], [-3.61, -0.0, 22.13], [-3.61, 2.09, 24.03], [-1.81, 1.04, 24.47], [-3.61, 2.08, 26.24], [-1.8, 1.04, 26.62], [-3.66, -0.02, 28.69], [-1.77, 0.92, 30.4], [-3.67, 2.0, 31.2], [-3.61, 4.18, 6.89], [-5.42, 5.22, 7.42], [-5.42, 3.13, 9.3], [-5.42, 5.21, 11.19], [-3.61, 4.17, 11.63], [-5.42, 5.21, 13.37], [-3.61, 4.17, 13.82], [-5.42, 3.13, 15.71], [-3.61, 4.17, 17.61], [-5.42, 5.21, 18.05], [-3.61, 4.17, 19.79], [-5.42, 5.21, 20.24], [-5.42, 3.13, 22.13], [-5.42, 5.21, 24.03], [-3.61, 4.17, 24.47], [-5.43, 5.21, 26.22], [-3.61, 4.18, 26.61], [-5.43, 3.21, 28.59], [-3.39, 4.14, 30.26], [-4.98, 5.15, 31.23], [-7.22, 4.18, 6.89], [-7.22, -4.16, 7.42], [-7.22, -6.25, 9.3], [-7.23, -4.17, 11.19], [-7.22, 4.17, 11.63], [-7.22, -4.17, 13.37], [-7.22, 4.17, 13.82], [0.0, 0.0, 15.71], [-7.22, 4.17, 17.61], [-7.22, -4.17, 18.05], [-7.22, 4.17, 19.79], [-7.22, -4.17, 20.24], [0.0, 0.0, 22.13], [-7.22, -4.17, 24.03], [-7.22, 4.17, 24.47], [-7.21, -4.17, 26.23], [-7.22, 4.18, 26.62], [-9.03, 3.12, 28.53], [-7.25, 4.07, 30.49], [-7.24, -4.17, 30.73], [-7.22, -2.08, 6.89], [-1.8, 5.22, 7.42], [-1.81, 3.13, 9.3], [-1.81, 5.21, 11.19], [-7.22, -2.09, 11.63], [-1.81, 5.21, 13.37], [-7.22, -2.09, 13.82], [-1.81, 3.13, 15.71], [-7.22, -2.09, 17.61], [-1.81, 5.21, 18.05], [-7.22, -2.09, 19.79], [-1.81, 5.21, 20.24], [-1.81, 3.13, 22.13], [-1.81, 5.21, 24.03], [-7.22, -2.09, 24.47], [-1.8, 5.21, 26.21], [-7.22, -2.08, 26.62], [-1.77, 3.09, 28.53], [-7.26, -2.09, 30.37], [-1.75, 5.31, 31.18], [-1.8, 7.31, 6.89], [-1.8, -1.04, 7.42], [-3.61, 6.26, 9.3], [-1.81, -1.04, 11.19], [-1.81, 7.3, 11.63], [-1.81, -1.04, 13.37], [-1.81, 7.3, 13.82], [-3.61, 6.26, 15.71], [-1.81, 7.3, 17.61], [-1.81, -1.04, 18.05], [-1.81, 7.3, 19.79], [-1.81, -1.04, 20.24], [-3.61, 6.26, 22.13], [-1.81, -1.04, 24.03], [-1.81, 7.3, 24.47], [-1.82, -1.04, 26.23], [-1.81, 7.3, 26.61], [-3.68, 6.21, 28.52], [-1.89, 7.26, 30.12], [-1.78, -1.34, 31.19], [-3.24, -1.2, 43.51], [-3.84, 1.93, 43.05], [-0.83, 0.88, 42.64], [-4.44, -2.24, 41.1], [-3.54, 0.36, 41.11], [-3.54, 7.66, 41.1], [-0.83, 0.89, 39.52], [-3.24, -1.2, 39.0], [-3.84, 1.93, 38.48], [-2.02, -0.16, 36.9], [-1.15, 2.45, 36.9], [-4.73, -0.67, 36.9], [-3.85, 1.96, 35.35], [-0.81, 0.85, 34.8], [-3.2, -1.2, 34.28], [-6.95, -4.18, 32.7], [-2.2, 8.77, 32.59], [-2.43, 1.59, 32.96], [-6.85, 2.98, 43.51], [-5.65, -3.28, 43.05], [-4.44, 5.05, 42.64], [-8.05, 1.93, 41.1], [-7.15, 4.53, 41.11], [-5.35, 2.45, 41.1], [-4.44, 5.06, 39.52], [-6.85, 2.97, 39.0], [-5.65, -3.28, 38.48], [-5.64, 4.01, 36.88], [-4.72, 6.62, 36.88], [-8.35, 3.47, 36.86], [-5.66, -3.3, 35.45], [-4.42, 5.1, 34.75], [-6.82, 2.92, 34.14], [-3.32, 6.15, 32.43], [-4.46, 3.46, 32.62], [-6.12, 5.55, 32.85], [-1.44, 4.02, 43.51], [-2.04, 7.14, 43.05], [-6.25, -0.16, 42.64], [-2.63, 2.97, 41.1], [-1.73, 5.57, 41.11], [-7.15, -2.76, 41.1], [-6.25, -0.15, 39.52], [-1.43, 4.02, 39.0], [-2.03, 7.14, 38.48], [-7.47, -1.2, 36.87], [-6.55, 1.4, 36.85], [-2.94, 4.55, 36.84], [-2.01, 7.14, 35.15], [-6.28, -0.15, 34.78], [-1.48, 4.08, 34.16], [-4.76, 0.67, 32.7], [-5.85, -1.82, 32.88], [-7.63, 0.26, 32.42]], "relaxed_positions_A": [[-3.61, -2.08, 6.89], [-5.42, -1.04, 7.42], [-5.42, -3.13, 9.3], [-5.42, -1.04, 11.19], [-3.61, -2.09, 11.63], [-5.42, -1.04, 13.37], [-3.61, -2.09, 13.82], [-5.42, -3.13, 15.71], [-3.61, -2.09, 17.61], [-5.42, -1.04, 18.05], [-3.61, -2.09, 19.79], [-5.42, -1.04, 20.24], [-5.42, -3.13, 22.13], [-5.42, -1.04, 24.03], [-3.61, -2.09, 24.47], [-5.41, -1.05, 26.23], [-3.61, -2.09, 26.66], [-5.34, -3.07, 28.73], [-3.71, -1.97, 30.72], [-5.84, -0.61, 31.32], [-5.42, 1.05, 6.89], [-7.22, 2.09, 7.42], [-7.22, 0.0, 9.3], [-7.23, 2.09, 11.19], [-5.42, 1.04, 11.63], [-7.22, 2.09, 13.37], [-5.42, 1.04, 13.82], [-7.22, 0.0, 15.71], [-5.42, 1.04, 17.61], [-7.22, 2.09, 18.05], [-5.42, 1.04, 19.79], [-7.22, 2.09, 20.24], [-7.22, 0.0, 22.13], [-7.22, 2.09, 24.03], [-5.42, 1.04, 24.47], [-7.21, 2.08, 26.22], [-5.42, 1.04, 26.64], [-7.21, -0.01, 28.52], [-5.62, 1.32, 30.36], [-7.63, 2.09, 31.16], [-1.8, 1.05, 6.89], [-3.61, 2.09, 7.42], [-3.61, 0.0, 9.3], [-3.61, 2.09, 11.19], [-1.81, 1.04, 11.63], [-3.61, 2.09, 13.37], [-1.81, 1.04, 13.82], [-3.61, 0.0, 15.71], [-1.81, 1.04, 17.61], [-3.61, 2.09, 18.05], [-1.81, 1.04, 19.79], [-3.61, 2.09, 20.24], [-3.61, 0.0, 22.13], [-3.61, 2.09, 24.03], [-1.81, 1.04, 24.47], [-3.62, 2.07, 26.24], [-1.79, 1.04, 26.64], [-3.69, -0.01, 28.72], [-1.79, 0.9, 30.41], [-3.63, 2.01, 31.29], [-3.61, 4.18, 6.89], [-5.42, 5.22, 7.42], [-5.42, 3.13, 9.3], [-5.42, 5.21, 11.19], [-3.61, 4.17, 11.63], [-5.42, 5.21, 13.37], [-3.61, 4.17, 13.82], [-5.42, 3.13, 15.71], [-3.61, 4.17, 17.61], [-5.42, 5.21, 18.05], [-3.61, 4.17, 19.79], [-5.42, 5.21, 20.24], [-5.42, 3.13, 22.13], [-5.42, 5.21, 24.03], [-3.61, 4.17, 24.47], [-5.43, 5.21, 26.21], [-3.61, 4.18, 26.62], [-5.41, 3.23, 28.61], [-3.41, 4.13, 30.28], [-4.95, 5.25, 31.27], [-7.22, 4.18, 6.89], [-7.22, -4.16, 7.42], [-7.22, -6.25, 9.3], [-7.23, -4.17, 11.19], [-7.22, 4.17, 11.63], [-7.22, -4.17, 13.37], [-7.22, 4.17, 13.82], [0.0, 0.0, 15.71], [-7.22, 4.17, 17.61], [-7.22, -4.17, 18.05], [-7.22, 4.17, 19.79], [-7.22, -4.17, 20.24], [0.0, 0.0, 22.13], [-7.22, -4.17, 24.03], [-7.22, 4.17, 24.47], [-7.21, -4.16, 26.22], [-7.22, 4.17, 26.64], [-9.02, 3.13, 28.5], [-7.18, 4.1, 30.5], [-7.25, -4.2, 30.78], [-7.22, -2.08, 6.89], [-1.8, 5.22, 7.42], [-1.81, 3.13, 9.3], [-1.81, 5.21, 11.19], [-7.22, -2.09, 11.63], [-1.81, 5.21, 13.37], [-7.22, -2.09, 13.82], [-1.81, 3.13, 15.71], [-7.22, -2.09, 17.61], [-1.81, 5.21, 18.05], [-7.22, -2.09, 19.79], [-1.81, 5.21, 20.24], [-1.81, 3.13, 22.13], [-1.81, 5.21, 24.03], [-7.22, -2.09, 24.47], [-1.8, 5.2, 26.21], [-7.22, -2.08, 26.63], [-1.78, 3.07, 28.55], [-7.27, -2.08, 30.41], [-1.78, 5.32, 31.15], [-1.8, 7.31, 6.89], [-1.8, -1.04, 7.42], [-3.61, 6.26, 9.3], [-1.81, -1.04, 11.19], [-1.81, 7.3, 11.63], [-1.81, -1.04, 13.37], [-1.81, 7.3, 13.82], [-3.61, 6.26, 15.71], [-1.81, 7.3, 17.61], [-1.81, -1.04, 18.05], [-1.81, 7.3, 19.79], [-1.81, -1.04, 20.24], [-3.61, 6.26, 22.13], [-1.81, -1.04, 24.03], [-1.81, 7.3, 24.47], [-1.82, -1.04, 26.23], [-1.81, 7.3, 26.62], [-3.66, 6.21, 28.49], [-1.88, 7.25, 30.12], [-1.74, -1.31, 31.12], [-3.26, -1.23, 43.6], [-3.86, 1.9, 43.13], [-0.85, 0.85, 42.73], [-4.45, -2.27, 41.19], [-3.55, 0.32, 41.19], [-3.56, 7.63, 41.19], [-0.85, 0.85, 39.6], [-3.26, -1.23, 39.08], [-3.86, 1.89, 38.56], [-2.05, -0.19, 36.96], [-1.16, 2.42, 36.95], [-4.75, -0.7, 36.98], [-3.85, 1.94, 35.39], [-0.82, 0.82, 34.88], [-3.25, -1.23, 34.31], [-7.0, -4.22, 32.73], [-2.25, 8.71, 32.72], [-2.44, 1.54, 33.0], [-6.87, 2.94, 43.6], [-5.67, -3.32, 43.13], [-4.46, 5.02, 42.73], [-8.07, 1.9, 41.19], [-7.17, 4.49, 41.19], [-5.36, 2.42, 41.19], [-4.46, 5.02, 39.6], [-6.87, 2.94, 39.08], [-5.66, -3.32, 38.56], [-5.66, 3.98, 36.95], [-4.75, 6.6, 36.94], [-8.35, 3.44, 36.94], [-5.68, -3.34, 35.49], [-4.44, 5.08, 34.81], [-6.82, 2.92, 34.19], [-3.35, 6.16, 32.47], [-4.49, 3.5, 32.64], [-6.19, 5.53, 32.9], [-1.46, 3.98, 43.6], [-2.06, 7.11, 43.13], [-6.26, -0.19, 42.73], [-2.65, 2.94, 41.19], [-1.75, 5.54, 41.19], [-7.17, -2.8, 41.19], [-6.27, -0.19, 39.6], [-1.45, 3.98, 39.08], [-2.05, 7.11, 38.56], [-7.5, -1.23, 36.94], [-6.56, 1.38, 36.92], [-2.95, 4.52, 36.92], [-2.03, 7.12, 35.21], [-6.29, -0.17, 34.85], [-1.52, 4.06, 34.24], [-4.83, 0.67, 32.79], [-5.95, -1.85, 32.94], [-7.65, 0.28, 32.46]], "largest_force_eV_per_A": 0.06}, "notes_on_the_results": {"warnings": ["The Fermi level has reached r²SCAN's own conduction band, whose carriers hold it back, so the barriers are less sure. The edges are read just behind the relaxed atoms.", "A negative barrier's size isn't reliable, since the edges were corrected after the charge had settled, and the k-mesh misses the band's extremum. It means that there is little or no barrier, and that the other is about the gap."]}, "run_times": ["structure search with the learned potential PET-MAD and D3 (194 atoms): 373 s on 16 vCPUs (AMD EPYC).", "r²SCAN+rVV10 potentials and edges of a bulk crystal in our DFT code (10 atoms): 8 s on 16 vCPUs (AMD EPYC).", "HSE06 band edges of a bulk crystal in our DFT code (10 atoms): 9 s on 16 vCPUs (AMD EPYC).", "r²SCAN+rVV10 relaxation of a slab in our DFT code, 7 runs (54 to 194 atoms): 43 to 1,302 s each on 16 vCPUs (AMD EPYC, Intel Xeon).", "r²SCAN+rVV10 single point of a slab in our DFT code, 3 runs (194 atoms): 192 to 302 s each on 60 vCPUs (Intel Xeon).", "r²SCAN+rVV10 single point of a slab in our DFT code, 4 runs (54 to 140 atoms): 43 to 241 s each on 16 vCPUs (AMD EPYC, Intel Xeon)."]}